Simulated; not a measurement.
{"material": "R-3 CrGeTe₃(0001) on P6₃mc CdS(10-10)", "family": "junctions of semiconductors and insulators", "design": {"substrate": "CdS", "film": "CrGeTe3", "fit": 1}, "method": "One abrupt interface between two stoichiometric slabs in vacuum, at 0 K, with the film strained to the substrate. Indices are on the axes of each space group's standard setting. Each crystal was relaxed beforehand in r²SCAN+rVV10 in VASP. The learned potential PET-MAD ranked its faces and endings, and with D3 chose the arrangement, and but for magnetic metals and some other magnets set the film's thinning and inner displacements and each slab's far face, which DFT holds as they are. r²SCAN+rVV10 in our DFT code (PAW, 480 eV, dipole correction) relaxed up to 6 Å on each side of the interface, and the same atoms of each slab alone, for up to three pairs of endings. The values are those of the pair with the highest work of separation less the cost of its two cuts, which is the potential's less what the bare slabs gain in DFT. Band edges are those of the unstrained bulk crystals in HSE06, plus any spin–orbit shift, lined up by the atoms' potentials in each slab's middle, and followed to the interface along any field there. The spin–orbit shifts of CrGeTe₃ are HSE06's own, on that build. They're how far the whole zone's edges move, against the mean potential, when the coupling is turned on. The spin–orbit shifts of CdS are from r²SCAN in VASP.", "check_against_measurements": {"summary": "The valence offsets were compared with published measurements on 103 pairs, whatever face was measured, and the conduction offsets on 40, many of them derived from measured gaps. They were 0.91 and 0.93 eV off (root mean square). Half of the valence offsets were within 0.38 eV, but 19 missed by over 1 eV, and the worst by 3.9 eV. Sorted afterwards, those with a face that is said to be made neutral by a partly filled plane, or with a warning of a field, did no better than predicting no change, and those with a gap of over 6 eV were about 1.2 eV off. The work and the dipole are unchecked. About a fifth of the library was added after this comparison: most of its magnets, ordered alloys and semimetals, every crystal of over 24 atoms, and those with Pr, Nd or a noble gas.", "properties": {"valence offset": {"bar": "missed, with a mean error in a change of 0.92 eV, against a bar of 0.35 and 1.76 for predicting no change", "least_change_taken_as_resolved": "0.95 eV"}, "conduction offset": {"bar": "missed, with a mean error in a change of 0.70 eV, against a bar of 0.35 and 1.42 for predicting no change", "least_change_taken_as_resolved": "0.95 eV"}}}, "known_limit": "Our DFT code often warns that a k-mesh, which is shifted off Γ, lacks the crystal's symmetry. For 107 bulk crystals with that warning, the HSE06 gaps were within 0.1 eV of VASP's. Its effect on the slabs is untested.", "warnings": ["HSE06 can miss a magnet's gap by over 1 eV. It makes those of iron(III)'s and chromium(III)'s oxides too wide, and those of manganese(II)'s compounds too narrow.", "Nothing tests how far the two crystals would react in time, or whether this interface could be grown. Other faces, endings or oxygen contents can give very different values."], "caution": "Some of these results are doubtful; see the notes after them.", "substrate": {"formula": "CdS", "space_group": "P6_3mc", "lattice_lengths_A": [4.149, 4.149, 6.761], "face": "(10-10)", "cells_in_the_ending": 1, "outer_planes_before_relaxing": "CdS, CdS at 1.2 Å", "on_the_relaxed_bare_face": "each element's outermost atom lies at a depth of 0.0 Å for S and 0.8 Å for Cd", "hse06_gap_eV": 2.19, "r2scan_rvv10_gap_without_spin_orbit_coupling_eV": 1.59, "spin_orbit_coupling_included": true, "bare_ionisation_energy_eV": 6.74, "bare_electron_affinity_eV": 4.55}, "film": {"formula": "CrGeTe3", "space_group": "R-3", "lattice_lengths_A": [6.875, 6.875, 20.793], "face": "(0001)", "cells_in_the_ending": 1, "outer_planes_before_relaxing": "Te₃, Ge at 0.5 Å, Cr₂ at 1.7 Å, Ge at 2.9 Å", "on_the_relaxed_bare_face": "each element's outermost atom lies at a depth of 0.0 Å for Te, 0.5 Å for Ge and 1.7 Å for Cr", "note": "The lattice lengths are the unstrained crystal's, and the bare levels the strained film's.", "hse06_gap_eV": 0.55, "r2scan_rvv10_gap_without_spin_orbit_coupling_eV": 0.65, "spin_orbit_coupling_included": true, "bare_ionisation_energy_eV": 5.16, "bare_electron_affinity_eV": 4.6}, "fit": "2 cells of CrGeTe₃(0001) on 3 of CdS(10-10), with [2-1-10] along [0001], in 84.2 Å² and 152 atoms; the film is strained by +4.5% and −1.7% in the plane and −1.6% along its normal", "values": {"valence_offset_eV": 0.78, "conduction_offset_eV": -0.85, "work_of_separation_J_per_m2": 0.37, "shortest_distance_across_A": 3.13, "interface_dipole_eV": -0.8, "alignment": "straddling (type I), with the lower conduction edge in CrGeTe₃ and the higher valence edge in CrGeTe₃"}, "standard_errors": {}, "definitions": {"valence_offset_eV": "The film's valence edge less the substrate's.", "conduction_offset_eV": "The film's conduction edge less the substrate's.", "work_of_separation_J_per_m2": "The energy to part the interface into two relaxed slabs, with the film still strained.", "shortest_distance_across_A": "The shortest distance between an atom of the substrate and one of the film.", "interface_dipole_eV": "How far joining raises the film's levels against the substrate's, from where a common vacuum level puts them."}, "search": ["the learned potential PET-MAD, with D3's dispersion, relaxed 32 placings, and has a work of separation of 0.35 J/m² for this one", "CdS ends, before relaxing and in one cell of its face, in CdS, CdS at 1.2 Å", "CrGeTe₃ ends, before relaxing and in one cell of its face, in Te₃, Ge at 0.5 Å, Cr₂ at 1.7 Å, Ge at 2.9 Å", "the potential has no spin, and was given Al in place of Cr", "in the search, magnetic CrGeTe₃ kept its bulk's structure throughout"], "other_endings": [], "bonding": "shortest distance across 3.13 Å (Te–Cd, the film's atom first); contacts within 1.17 times their covalent radii and 0.7 Å of both atoms' shortest: Te–Cd 3.6 per nm² at 3.13–3.18 Å", "magnetism": ["bulk CrGeTe₃ is ferromagnetic, with 3.3 µB on Cr and 3.0 µB for each formula unit, which came lowest from 8 collinear starts in VASP's r²SCAN before it was relaxed, though another nearly ties with it; longer and non-collinear orders weren't tried, and the real crystal's may differ", "in our DFT code's spheres, which differ from VASP's, its magnetic atoms nearest the interface have 3.2 µB on Cr, against 3.2 µB on Cr at the bare face; inside the slab they have 3.2 µB on Cr", "CrGeTe₃'s spin–orbit shifts are for one arbitrary direction of its spins", "with spins started as in the bulk, the joined cell has 48.0 µB, and its parts 48.0"], "moments_of_the_structures_atoms_bohr_magnetons": [0.0, 0.0, 0.0, -0.0, 0.0, -0.0, 0.0, -0.0, -0.0, -0.0, 0.0, -0.0, -0.0, -0.0, -0.0, -0.0, -0.0, -0.0, -0.0, -0.0, -0.0, -0.0, -0.0, -0.02, 0.0, 0.0, 0.0, -0.0, 0.0, -0.0, 0.0, -0.0, 0.0, -0.0, 0.0, -0.0, -0.0, -0.0, 0.0, -0.0, -0.0, -0.0, -0.0, -0.0, -0.0, -0.0, -0.0, -0.02, -0.0, 0.0, 0.0, -0.0, 0.0, -0.0, 0.0, -0.0, -0.0, -0.0, 0.0, -0.0, -0.0, -0.0, -0.0, -0.0, -0.0, -0.0, -0.0, -0.0, -0.0, -0.0, -0.0, -0.02, -0.11, -0.11, -0.09, 0.03, 3.19, 3.19, 0.04, -0.11, -0.11, -0.09, -0.11, -0.11, -0.09, 0.04, 3.19, 3.19, 0.04, -0.11, -0.11, -0.09, -0.11, -0.11, -0.09, 0.04, 3.19, 3.19, 0.04, -0.11, -0.11, -0.09, -0.11, -0.09, -0.11, 0.04, 3.22, 3.21, 0.04, -0.11, -0.09, -0.08, -0.11, -0.11, -0.09, 0.03, 3.19, 3.19, 0.04, -0.11, -0.11, -0.09, -0.11, -0.11, -0.09, 0.04, 3.19, 3.19, 0.04, -0.11, -0.11, -0.09, -0.11, -0.11, -0.09, 0.04, 3.19, 3.19, 0.04, -0.11, -0.11, -0.09, -0.09, -0.11, -0.09, 0.04, 3.22, 3.22, 0.03, -0.09, -0.11, -0.11], "structure": {"cell_A": [[0.0, 6.761, 0.0], [-12.448, 0.0, 0.0], [0.0, 0.0, 60.48]], "symbols": "Cd S Cd S Cd S Cd S Cd S Cd S Cd S Cd S Cd S Cd S Cd S Cd S Cd S Cd S Cd S Cd S Cd S Cd S Cd S Cd S Cd S Cd S Cd S Cd S Cd S Cd S Cd S Cd S Cd S Cd S Cd S Cd S Cd S Cd S Cd S Cd S Te Te Te Ge Cr Cr Ge Te Te Te Te Te Te Ge Cr Cr Ge Te Te Te Te Te Te Ge Cr Cr Ge Te Te Te Te Te Te Ge Cr Cr Ge Te Te Te Te Te Te Ge Cr Cr Ge Te Te Te Te Te Te Ge Cr Cr Ge Te Te Te Te Te Te Ge Cr Cr Ge Te Te Te Te Te Te Ge Cr Cr Ge Te Te Te", "substrate_atoms": 72, "positions_from_the_learned_potential_A": [[-6.22, 6.3, 7.97], [-6.22, 4.02, 7.22], [-8.3, 3.36, 8.46], [-8.3, 0.77, 8.61], [-4.15, 6.71, 11.03], [-4.15, 4.18, 10.93], [-6.22, 3.38, 12.15], [-6.22, 0.84, 12.15], [-6.22, 0.0, 14.55], [-6.22, 4.22, 14.55], [-8.3, 3.38, 15.75], [-8.3, 0.84, 15.75], [-4.15, 0.0, 18.14], [-4.15, 4.22, 18.14], [-6.22, 3.38, 19.34], [-6.22, 0.84, 19.34], [-6.22, 0.0, 21.74], [-6.22, 4.22, 21.74], [-8.3, 3.4, 22.94], [-8.3, 0.85, 22.88], [-4.17, 0.03, 25.33], [-4.13, 4.19, 25.34], [-6.21, 3.13, 26.24], [-6.25, 0.7, 26.53], [-2.07, 6.3, 7.97], [-2.07, 4.02, 7.22], [-4.15, 3.36, 8.46], [-4.15, 0.77, 8.61], [-12.45, 6.71, 11.03], [-12.45, 4.18, 10.93], [-2.07, 3.38, 12.15], [-2.07, 0.84, 12.15], [-2.07, 0.0, 14.55], [-2.07, 4.22, 14.55], [-4.15, 3.38, 15.75], [-4.15, 0.84, 15.75], [-0.0, 0.0, 18.14], [-0.0, 4.22, 18.14], [-2.07, 3.38, 19.34], [-2.07, 0.84, 19.34], [-2.07, 0.0, 21.74], [-2.07, 4.22, 21.74], [-4.15, 3.38, 22.92], [-4.15, 0.84, 22.91], [-12.44, 0.03, 25.33], [-0.03, 4.19, 25.34], [-2.08, 3.07, 26.25], [-2.08, 0.64, 26.54], [-10.37, 6.3, 7.97], [-10.37, 4.02, 7.22], [-12.45, 3.36, 8.46], [-12.45, 0.77, 8.61], [-8.3, 6.71, 11.03], [-8.3, 4.18, 10.93], [-10.37, 3.38, 12.15], [-10.37, 0.84, 12.15], [-10.37, 0.0, 14.55], [-10.37, 4.22, 14.55], [-12.45, 3.38, 15.75], [-12.45, 0.84, 15.75], [-8.3, 0.0, 18.14], [-8.3, 4.22, 18.14], [-10.37, 3.38, 19.34], [-10.37, 0.84, 19.34], [-10.37, 0.0, 21.74], [-10.37, 4.22, 21.74], [-0.0, 3.38, 22.93], [-12.45, 0.84, 22.9], [-8.3, 0.05, 25.3], [-8.3, 4.21, 25.36], [-10.4, 3.14, 26.24], [-10.36, 0.71, 26.52], [-6.03, 1.12, 53.26], [-4.39, 4.53, 53.26], [-2.07, 1.49, 53.26], [-2.09, 5.76, 52.73], [-4.16, 2.38, 51.58], [-6.24, 5.76, 51.54], [-2.09, 5.76, 50.39], [-4.37, 0.26, 49.86], [-6.0, 3.61, 49.86], [-2.11, 3.27, 49.86], [-1.88, 1.12, 46.44], [-0.24, 4.53, 46.44], [-4.14, 4.87, 46.44], [-4.16, 2.38, 45.91], [-0.01, 2.38, 44.76], [-2.09, 5.76, 44.72], [-4.16, 2.38, 43.57], [-0.22, 0.26, 43.04], [-1.86, 3.61, 43.04], [-4.18, 6.65, 43.04], [-3.95, 4.5, 39.62], [-2.32, 1.15, 39.62], [-6.22, 1.49, 39.62], [-0.01, 2.38, 39.09], [-2.09, 5.76, 37.94], [-4.16, 2.38, 37.89], [-0.01, 2.38, 36.74], [-2.3, 3.64, 36.22], [-3.93, 0.23, 36.22], [-0.03, 6.65, 36.22], [-6.03, 1.12, 32.79], [-4.39, 4.53, 32.79], [-2.07, 1.49, 32.79], [-2.09, 5.76, 32.27], [-4.16, 2.38, 31.12], [-6.24, 5.76, 31.07], [-2.09, 5.76, 29.92], [-4.37, 0.26, 29.4], [-6.0, 3.61, 29.4], [-2.11, 3.27, 29.4], [-12.25, 4.5, 53.26], [-10.62, 1.15, 53.26], [-8.29, 4.87, 53.26], [-8.31, 2.38, 52.73], [-10.39, 5.76, 51.58], [-0.01, 2.38, 51.54], [-8.31, 2.38, 50.39], [-10.6, 3.64, 49.86], [-12.23, 0.23, 49.86], [-8.33, 6.65, 49.86], [-8.1, 4.5, 46.44], [-6.47, 1.15, 46.44], [-10.36, 1.49, 46.44], [-10.39, 5.76, 45.91], [-6.24, 5.76, 44.76], [-8.31, 2.38, 44.72], [-10.39, 5.76, 43.57], [-6.45, 3.64, 43.04], [-8.08, 0.23, 43.04], [-10.41, 3.27, 43.04], [-10.18, 1.12, 39.62], [-8.54, 4.53, 39.62], [-12.44, 4.87, 39.62], [-6.24, 5.76, 39.09], [-8.31, 2.38, 37.94], [-10.39, 5.76, 37.89], [-6.24, 5.76, 36.74], [-8.52, 0.26, 36.22], [-10.15, 3.61, 36.22], [-6.26, 3.27, 36.22], [-12.25, 4.5, 32.79], [-10.62, 1.15, 32.79], [-8.29, 4.87, 32.79], [-8.31, 2.38, 32.27], [-10.39, 5.76, 31.12], [-0.01, 2.38, 31.07], [-8.31, 2.38, 29.92], [-10.6, 3.64, 29.4], [-12.23, 0.23, 29.4], [-8.33, 6.65, 29.4]], "relaxed_positions_A": [[-6.22, 6.3, 7.97], [-6.22, 4.02, 7.22], [-8.3, 3.36, 8.46], [-8.3, 0.77, 8.61], [-4.15, 6.71, 11.03], [-4.15, 4.18, 10.93], [-6.22, 3.38, 12.15], [-6.22, 0.84, 12.15], [-6.22, 0.0, 14.55], [-6.22, 4.22, 14.55], [-8.3, 3.38, 15.75], [-8.3, 0.84, 15.75], [-4.15, 0.0, 18.14], [-4.15, 4.22, 18.14], [-6.22, 3.38, 19.34], [-6.22, 0.84, 19.34], [-6.22, 0.0, 21.74], [-6.22, 4.22, 21.74], [-8.3, 3.39, 22.93], [-8.3, 0.85, 22.9], [-4.17, 0.02, 25.33], [-4.13, 4.19, 25.34], [-6.21, 3.13, 26.23], [-6.25, 0.7, 26.55], [-2.07, 6.3, 7.97], [-2.07, 4.02, 7.22], [-4.15, 3.36, 8.46], [-4.15, 0.77, 8.61], [-12.45, 6.71, 11.03], [-12.45, 4.18, 10.93], [-2.07, 3.38, 12.15], [-2.07, 0.84, 12.15], [-2.07, 0.0, 14.55], [-2.07, 4.22, 14.55], [-4.15, 3.38, 15.75], [-4.15, 0.84, 15.75], [0.0, 0.0, 18.14], [0.0, 4.22, 18.14], [-2.07, 3.38, 19.34], [-2.07, 0.84, 19.34], [-2.07, 0.0, 21.74], [-2.07, 4.22, 21.74], [-4.15, 3.37, 22.92], [-4.15, 0.83, 22.92], [-12.44, 0.02, 25.33], [-0.03, 4.2, 25.34], [-2.08, 3.06, 26.25], [-2.08, 0.62, 26.57], [-10.37, 6.3, 7.97], [-10.37, 4.02, 7.22], [-12.45, 3.36, 8.46], [-12.45, 0.77, 8.61], [-8.3, 6.71, 11.03], [-8.3, 4.18, 10.93], [-10.37, 3.38, 12.15], [-10.37, 0.84, 12.15], [-10.37, 0.0, 14.55], [-10.37, 4.22, 14.55], [-12.45, 3.38, 15.75], [-12.45, 0.84, 15.75], [-8.3, 0.0, 18.14], [-8.3, 4.22, 18.14], [-10.37, 3.38, 19.34], [-10.37, 0.84, 19.34], [-10.37, 0.0, 21.74], [-10.37, 4.22, 21.74], [-0.0, 3.37, 22.92], [-12.45, 0.83, 22.92], [-8.31, 0.04, 25.3], [-8.3, 4.22, 25.36], [-10.4, 3.14, 26.23], [-10.36, 0.71, 26.55], [-6.03, 1.21, 53.26], [-4.4, 4.62, 53.26], [-2.07, 1.58, 53.26], [-2.09, 5.85, 52.73], [-4.17, 2.47, 51.58], [-6.24, 5.85, 51.54], [-2.09, 5.85, 50.39], [-4.38, 0.35, 49.86], [-6.01, 3.7, 49.86], [-2.11, 3.36, 49.86], [-1.88, 1.21, 46.44], [-0.25, 4.62, 46.44], [-4.15, 4.96, 46.44], [-4.17, 2.47, 45.91], [-0.02, 2.47, 44.76], [-2.09, 5.85, 44.72], [-4.17, 2.47, 43.57], [-0.23, 0.35, 43.04], [-1.86, 3.7, 43.04], [-4.19, 6.74, 43.04], [-3.96, 4.59, 39.62], [-2.32, 1.24, 39.62], [-6.22, 1.58, 39.62], [-0.02, 2.47, 39.09], [-2.09, 5.85, 37.94], [-4.17, 2.47, 37.9], [-0.02, 2.47, 36.75], [-2.3, 3.73, 36.22], [-3.94, 0.32, 36.22], [-0.04, 6.74, 36.22], [-6.05, 1.16, 32.78], [-4.37, 4.55, 32.8], [-2.07, 1.53, 32.77], [-2.09, 5.74, 32.3], [-4.17, 2.37, 31.08], [-6.23, 5.77, 31.09], [-2.09, 5.8, 29.93], [-4.36, 0.2, 29.4], [-6.06, 3.6, 29.37], [-2.09, 3.28, 29.38], [-12.25, 4.59, 53.26], [-10.62, 1.24, 53.26], [-8.3, 4.96, 53.26], [-8.32, 2.47, 52.73], [-10.39, 5.85, 51.58], [-0.02, 2.47, 51.54], [-8.32, 2.47, 50.39], [-10.6, 3.73, 49.86], [-12.23, 0.32, 49.86], [-8.34, 6.74, 49.86], [-8.11, 4.59, 46.44], [-6.47, 1.24, 46.44], [-10.37, 1.58, 46.44], [-10.39, 5.85, 45.91], [-6.24, 5.85, 44.76], [-8.32, 2.47, 44.72], [-10.39, 5.85, 43.57], [-6.45, 3.73, 43.04], [-8.08, 0.32, 43.04], [-10.41, 3.36, 43.04], [-10.18, 1.21, 39.62], [-8.55, 4.62, 39.62], [-12.44, 4.96, 39.62], [-6.24, 5.85, 39.09], [-8.32, 2.47, 37.94], [-10.39, 5.85, 37.9], [-6.24, 5.85, 36.75], [-8.53, 0.35, 36.22], [-10.16, 3.7, 36.22], [-6.26, 3.36, 36.22], [-12.27, 4.52, 32.8], [-10.58, 1.18, 32.78], [-8.3, 4.91, 32.8], [-8.31, 2.39, 32.27], [-10.39, 5.77, 31.11], [-0.0, 2.37, 31.06], [-8.31, 2.34, 29.88], [-10.55, 3.61, 29.37], [-12.26, 0.18, 29.4], [-8.32, 6.58, 29.4]], "largest_force_eV_per_A": 0.042}, "notes_on_the_results": {"warnings": ["The comparison with measurements had no search of the whole zone, and took every spin–orbit shift from r²SCAN, so it doesn't test how the edges of CrGeTe₃ are found here."]}, "run_times": ["structure search with the learned potential PET-MAD and D3 (152 atoms): 139 s on 16 vCPUs (AMD EPYC).", "r²SCAN+rVV10 potentials and edges of a bulk crystal in our DFT code, 2 runs (4 to 10 atoms): 5 to 16 s each on 16 vCPUs (AMD EPYC, Intel Xeon).", "HSE06 band edges of a bulk crystal in our DFT code, 2 runs (4 to 10 atoms): 23 to 57 s each on 16 vCPUs (Intel Xeon).", "r²SCAN+rVV10 relaxation of a slab in our DFT code (152 atoms): 811 s on 60 vCPUs (Intel Xeon).", "r²SCAN+rVV10 single point of a slab in our DFT code (152 atoms): 274 s on 60 vCPUs (Intel Xeon).", "r²SCAN+rVV10 relaxation of a slab in our DFT code, 2 runs (72 to 80 atoms): 142 to 733 s each on 16 vCPUs (Intel Xeon).", "r²SCAN+rVV10 single point of a slab in our DFT code, 2 runs (72 to 80 atoms): 101 to 448 s each on 16 vCPUs (Intel Xeon).", "HSE06 band edges of CdS, at listed points and over the zone, in our DFT code (4 atoms): 12 s on 16 vCPUs (AMD EPYC).", "HSE06 band edges of CrGeTe₃, at listed points and over the zone, in our DFT code (10 atoms): 70 s on 16 vCPUs (AMD EPYC).", "HSE06 band edges of CrGeTe₃ over the zone, without and with spin–orbit coupling, each started from r²SCAN, in our DFT code (10 atoms): 4,321 s on 16 vCPUs (Intel Xeon)."]}